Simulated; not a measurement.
{"formula": "ThB12H12", "space_group": "Cc", "property": "band gap", "method": {"name": "HSE06, without phonons or spin–orbit coupling, but for the values that name the coupling", "program": "dft", "known_error": "We have no test on such magnets, and in our tests on 44 magnetic insulators of 3d metals HSE06 missed the measured gap by 0.7 eV on average."}, "notes": ["HSE06's band edges were sought on its k-mesh, at points where the ground state's bands lie at or near their edges, and where its own levels pointed to a narrower gap. So a place that symmetry doesn't fix is usually taken from those bands, and is only rough.", "That is with the moments along c, and is only an estimate, since a magnet's band edges may be other states in the two methods.", "Coordinates of k are in the reciprocal axes of the conventional cell.", "The remaining notes are on the crystal's structure and ground state.", "r²SCAN can choose the wrong magnetic order, or give one to a crystal that really has none."], "caution": "The crystal's structure or ground state is in some doubt; see the notes after the results.", "values": {"band_gap_eV": 0.93, "gap_type": "indirect", "valence_top_at": "zone-boundary point k = (0.5, 0.5, −0.5)", "conduction_bottom_at": "Γ", "least_direct_gap_eV": 1.06, "least_direct_gap_at": "near k = (0.33, 0.33, −0.5)", "band_gap_with_spin_orbit_eV": 0.89, "sizes_of_the_largest_moments_within_atomic_spheres_μB": {"Th": 0.47}}, "structure": {"cell": {"a": 7.588, "b": 11.779, "c": 11.042, "beta": 92.76}, "sites": [["Th", "4a", 0, 0.1583, 0], ["B", "4a", 0.0025, 0.2559, 0.2467], ["B", "4a", 0.0907, 0.0885, 0.4881], ["B", "4a", 0.1039, 0.0354, 0.3399], ["B", "4a", 0.1455, 0.234, 0.4891], ["B", "4a", 0.1702, 0.1491, 0.248], ["B", "4a", 0.1971, 0.2717, 0.34], ["B", "4a", 0.2625, 0.1379, 0.3977], ["B", "4a", 0.3314, 0.2917, 0.8399], ["B", "4a", 0.3953, 0.4283, 0.8956], ["B", "4a", 0.4211, 0.3062, 0.9887], ["B", "4a", 0.444, 0.3885, 0.7464], ["B", "4a", 0.488, 0.1903, 0.8963], ["H", "4a", 0.1223, 0.0304, 0.5761], ["H", "4a", 0.145, 0.061, 0.8184], ["H", "4a", 0.1784, 0.2688, 0.8158], ["H", "4a", 0.2125, 0.2751, 0.5793], ["H", "4a", 0.2572, 0.134, 0.1605], ["H", "4a", 0.2873, 0.4988, 0.9198], ["H", "4a", 0.3058, 0.3416, 0.3131], ["H", "4a", 0.3364, 0.295, 0.0757], ["H", "4a", 0.3646, 0.4361, 0.6602], ["H", "4a", 0.4157, 0.1163, 0.4215], ["H", "4a", 0.4534, 0.0943, 0.9168], ["H", "4a", 0.485, 0.1841, 0.6573]], "relaxed_in": "r²SCAN", "starting_structure": "a guess, made by putting other elements into another crystal's structure, and relaxing or resizing it with learned potentials"}, "ground_state": {"method": "r²SCAN", "program": "dft", "energy_above_hull_meV_per_atom": 16, "band_gap_eV": 0.36, "band_gap_with_spin_orbit_eV": 0.32, "magnetic_order": "antiferromagnetic"}, "notes_on_the_results": {"notes": ["The gap with spin–orbit coupling is HSE06's, less the 0.04 eV that the coupling takes from the gap in r²SCAN on this structure.", "The remaining notes are on the crystal's structure and ground state.", "The crystal's relaxation began in space group P31c with 50 atoms in the primitive cell, and didn't keep that symmetry.", "Against the structure on which the magnetic orders were first compared, the lowest one's relaxation strains the crystal by up to 6.1% and shifts atoms by up to 0.34 Å."]}, "run_times": {"this_property": ["HSE06 single point with band energies (50 atoms, 18 k-points, bands at 5 k-points, spin-polarised): 3.1 min on 16 vCPUs (Intel Xeon)."]}}